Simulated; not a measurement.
{"material": "C2/m Sc₂Si₂O₇(110) on P-42₁m AgYTe₂(100)", "family": "junctions of semiconductors and insulators", "design": {"substrate": "AgYTe2", "film": "Sc2Si2O7", "fit": 1}, "method": "One abrupt interface between two stoichiometric slabs in vacuum, at 0 K, with the film strained to the substrate. Indices are on the axes of each space group's standard setting. Each crystal was relaxed beforehand in r²SCAN+rVV10 in VASP. The learned potential PET-MAD ranked its faces and endings, and with D3 chose the arrangement, and but for magnetic metals and some other magnets set the film's thinning and inner displacements and each slab's far face, which DFT holds as they are. r²SCAN+rVV10 in our DFT code (PAW, 480 eV, dipole correction) relaxed up to 6 Å on each side of the interface, and the same atoms of each slab alone, for up to three pairs of endings. The values are those of the pair with the highest work of separation less the cost of its two cuts, which is the potential's less what the bare slabs gain in DFT. Band edges are those of the unstrained bulk crystals in HSE06, plus any spin–orbit shift from r²SCAN in VASP, lined up by the atoms' potentials in each slab's middle, and followed to the interface along any field there.", "check_against_measurements": {"summary": "The valence offsets were compared with published measurements on 103 pairs, whatever face was measured, and the conduction offsets on 40, many of them derived from measured gaps. They were 0.91 and 0.93 eV off (root mean square). Half of the valence offsets were within 0.38 eV, but 19 missed by over 1 eV, and the worst by 3.9 eV. Sorted afterwards, those with a face that is said to be made neutral by a partly filled plane, or with a warning of a field, did no better than predicting no change, and those with a gap of over 6 eV were about 1.2 eV off. The work and the dipole are unchecked. About a fifth of the library was added after this comparison: most of its magnets, ordered alloys and semimetals, every crystal of over 24 atoms, and those with Pr, Nd or a noble gas.", "properties": {"valence offset": {"bar": "missed, with a mean error in a change of 0.92 eV, against a bar of 0.35 and 1.76 for predicting no change", "least_change_taken_as_resolved": "0.95 eV"}, "conduction offset": {"bar": "missed, with a mean error in a change of 0.70 eV, against a bar of 0.35 and 1.42 for predicting no change", "least_change_taken_as_resolved": "0.95 eV"}}}, "warnings": ["Nothing tests how far the two crystals would react in time, or whether this interface could be grown. Other faces, endings or oxygen contents can give very different values."], "caution": "Some of these results are doubtful; see the notes after them.", "substrate": {"formula": "AgYTe2", "space_group": "P-42_1m", "lattice_lengths_A": [7.124, 7.124, 4.634], "face": "(100)", "cells_in_the_ending": 1, "outer_planes_before_relaxing": "Te, AgY at 1.4 Å, Te at 2.9 Å", "on_the_relaxed_bare_face": "each element's outermost atom lies at a depth of 0.0 Å for Te, 1.6 Å for Y and 2.1 Å for Ag", "hse06_gap_eV": 1.44, "r2scan_rvv10_gap_without_spin_orbit_coupling_eV": 1.08, "spin_orbit_coupling_included": true, "bare_ionisation_energy_eV": 5.85, "bare_electron_affinity_eV": 4.41}, "film": {"formula": "Sc2Si2O7", "space_group": "C2/m", "lattice_lengths_A": [6.513, 8.496, 4.681], "face": "(110)", "cells_in_the_ending": 1, "outer_planes_before_relaxing": "O₂, Sc at 0.4 Å, Si at 0.9 Å, O at 1.6 Å", "on_the_relaxed_bare_face": "each element's outermost atom lies at a depth of 0.0 Å for O, 0.7 Å for Sc and 0.9 Å for Si", "note": "The lattice lengths are the unstrained crystal's, and the bare levels the strained film's.", "hse06_gap_eV": 6.39, "r2scan_rvv10_gap_without_spin_orbit_coupling_eV": 4.94, "spin_orbit_coupling_included": false, "bare_ionisation_energy_eV": 8.79, "bare_electron_affinity_eV": 2.4}, "fit": "4 cells of Sc₂Si₂O₇(110) on 3 of AgYTe₂(100), with [001] along [001], in 99.0 Å² and 260 atoms; the film is strained by +4.3% and −4.4% in the plane and −0.1% along its normal", "values": {"valence_offset_eV": -4.0, "conduction_offset_eV": 0.95, "work_of_separation_J_per_m2": 0.31, "shortest_distance_across_A": 2.28, "interface_dipole_eV": -1.07, "alignment": "straddling (type I), with the lower conduction edge in AgYTe₂ and the higher valence edge in AgYTe₂"}, "standard_errors": {}, "definitions": {"valence_offset_eV": "The film's valence edge less the substrate's.", "conduction_offset_eV": "The film's conduction edge less the substrate's.", "work_of_separation_J_per_m2": "The energy to part the interface into two relaxed slabs, with the film still strained.", "shortest_distance_across_A": "The shortest distance between an atom of the substrate and one of the film.", "interface_dipole_eV": "How far joining raises the film's levels against the substrate's, from where a common vacuum level puts them."}, "search": ["the learned potential PET-MAD, with D3's dispersion, relaxed 32 placings, and has a work of separation of 0.35 J/m² for this one", "AgYTe₂ ends, before relaxing and in one cell of its face, in Te, AgY at 1.4 Å, Te at 2.9 Å", "Sc₂Si₂O₇ ends, before relaxing and in one cell of its face, in O₂, Sc at 0.4 Å, Si at 0.9 Å, O at 1.6 Å"], "other_endings": [], "bonding": "shortest distance across 2.28 Å (O–Y, the film's atom first); contacts within 1.17 times their covalent radii and 0.7 Å of both atoms' shortest: O–Y 3.0 per nm² at 2.28–2.45 Å, Sc–Te 3.0 per nm² at 2.83–2.95 Å", "structure": {"cell_A": [[4.634, 0.0, 0.0], [0.0, 21.373, 0.0], [0.0, 0.0, 60.48]], "symbols": "Te Ag Y Te Te Ag Y Te Te Ag Y Te Te Ag Y Te Te Ag Y Te Te Ag Y Te Te Ag Y Te Te Ag Y Te Te Ag Y Te Te Ag Y Te Te Ag Y Te Te Ag Y Te Te Ag Y Te Te Ag Y Te Te Ag Y Te Te Ag Y Te Te Ag Y Te Te Ag Y Te Te Ag Y Te Te Ag Y Te Te Ag Y Te O O Sc Si O O O Si Sc O O O O Sc Si O O O Si Sc O O O O Sc Si O O O Si Sc O O O O Sc Si O O O Si Sc O O O O Sc Si O O O Si Sc O O O O Sc Si O O O Si Sc O O O O Sc Si O O O Si Sc O O O O Sc Si O O O Si Sc O O O O Sc Si O O O Si Sc O O O O Sc Si O O O Si Sc O O O O Sc Si O O O Si Sc O O O O Sc Si O O O Si Sc O O O O Sc Si O O O Si Sc O O O O Sc Si O O O Si Sc O O O O Sc Si O O O Si Sc O O O O Sc Si O O O Si Sc O O", "substrate_atoms": 84, "positions_from_the_learned_potential_A": [[3.52, 2.34, 7.63], [3.8, 0.66, 9.75], [1.19, 3.38, 9.22], [3.51, 5.1, 10.56], [1.3, 1.52, 11.52], [4.59, 3.66, 12.88], [3.66, 21.32, 12.88], [1.32, 5.68, 14.31], [3.31, 2.12, 14.98], [0.0, 0.0, 16.43], [0.94, 3.56, 16.43], [3.31, 5.0, 17.87], [1.32, 1.44, 18.55], [0.0, 3.56, 19.99], [3.7, 0.0, 19.99], [1.32, 5.68, 21.43], [3.31, 2.12, 22.11], [0.0, 0.0, 23.55], [0.94, 3.56, 23.55], [3.31, 5.0, 24.99], [1.32, 1.44, 25.67], [4.45, 3.4, 26.94], [3.62, 0.07, 27.21], [1.42, 5.32, 28.25], [3.67, 2.35, 29.41], [1.25, 0.74, 29.79], [1.27, 4.0, 31.22], [3.51, 5.93, 31.3], [3.52, 9.46, 7.63], [3.8, 7.78, 9.75], [1.19, 10.5, 9.22], [3.51, 12.23, 10.56], [1.3, 8.65, 11.52], [4.59, 10.79, 12.88], [3.66, 7.07, 12.88], [1.32, 12.81, 14.31], [3.31, 9.24, 14.98], [0.0, 7.12, 16.43], [0.94, 10.69, 16.43], [3.31, 12.13, 17.87], [1.32, 8.57, 18.55], [0.0, 10.69, 19.99], [3.7, 7.12, 19.99], [1.32, 12.81, 21.43], [3.31, 9.24, 22.11], [0.0, 7.12, 23.55], [0.94, 10.69, 23.55], [3.31, 12.13, 24.99], [1.32, 8.57, 25.67], [0.08, 10.74, 27.02], [3.74, 7.02, 27.15], [1.4, 12.73, 28.57], [3.77, 9.21, 29.28], [1.36, 7.52, 29.89], [1.52, 10.48, 31.04], [3.77, 12.22, 31.75], [3.52, 16.58, 7.63], [3.8, 14.91, 9.75], [1.19, 17.62, 9.22], [3.51, 19.35, 10.56], [1.3, 15.77, 11.52], [4.59, 17.91, 12.88], [3.66, 14.2, 12.88], [1.32, 19.93, 14.31], [3.31, 16.37, 14.98], [0.0, 14.25, 16.43], [0.94, 17.81, 16.43], [3.31, 19.25, 17.87], [1.32, 15.69, 18.55], [0.0, 17.81, 19.99], [3.7, 14.25, 19.99], [1.32, 19.93, 21.43], [3.31, 16.37, 22.11], [0.0, 14.25, 23.55], [0.94, 17.81, 23.55], [3.31, 19.25, 24.99], [1.32, 15.69, 25.67], [4.33, 17.53, 27.11], [3.67, 14.25, 27.2], [1.23, 19.74, 28.2], [3.3, 16.73, 29.68], [4.52, 14.4, 30.24], [0.69, 18.72, 31.04], [2.97, 20.61, 31.45], [3.49, 13.55, 52.62], [0.37, 11.23, 52.85], [1.78, 10.04, 52.16], [4.19, 12.27, 51.92], [3.07, 11.3, 51.14], [0.59, 12.86, 50.79], [1.01, 9.7, 50.34], [0.07, 8.53, 49.69], [2.46, 10.96, 49.16], [3.48, 9.19, 48.85], [2.07, 12.92, 48.68], [3.93, 11.68, 47.68], [1.32, 10.0, 47.69], [3.54, 13.65, 47.28], [0.15, 10.65, 46.77], [3.8, 9.57, 46.05], [0.99, 11.53, 45.69], [2.81, 13.49, 45.33], [1.82, 12.41, 44.61], [3.06, 9.41, 44.1], [0.65, 13.05, 43.69], [2.68, 11.38, 43.7], [4.51, 10.16, 42.6], [1.9, 8.49, 42.61], [4.13, 12.14, 42.2], [0.74, 9.14, 41.69], [0.91, 13.4, 40.96], [1.57, 10.02, 40.61], [3.39, 11.98, 40.25], [2.4, 10.9, 39.53], [0.17, 13.24, 39.02], [1.22, 11.52, 38.61], [3.26, 9.89, 38.59], [0.43, 8.59, 37.61], [3.72, 12.36, 37.41], [0.09, 10.57, 37.13], [2.46, 13.01, 36.62], [1.54, 11.83, 35.95], [1.8, 8.83, 35.55], [3.91, 10.41, 35.07], [2.84, 9.33, 34.39], [0.65, 11.66, 34.15], [1.86, 10.12, 33.29], [0.49, 13.61, 34.01], [2.33, 8.2, 52.62], [3.85, 5.88, 52.85], [0.62, 4.7, 52.16], [3.03, 6.93, 51.92], [1.91, 5.96, 51.14], [4.07, 7.52, 50.79], [4.49, 4.35, 50.34], [3.54, 3.19, 49.69], [1.3, 5.62, 49.16], [2.32, 3.85, 48.85], [0.91, 7.58, 48.68], [2.77, 6.33, 47.68], [0.16, 4.66, 47.69], [2.39, 8.31, 47.28], [3.63, 5.31, 46.77], [2.64, 4.22, 46.05], [4.46, 6.19, 45.69], [1.65, 8.15, 45.33], [0.66, 7.06, 44.61], [1.9, 4.06, 44.1], [4.13, 7.71, 43.69], [1.52, 6.04, 43.7], [3.35, 4.82, 42.6], [0.74, 3.15, 42.61], [2.97, 6.8, 42.2], [4.21, 3.8, 41.69], [4.38, 8.06, 40.96], [0.41, 4.68, 40.61], [2.23, 6.64, 40.25], [1.24, 5.55, 39.53], [3.64, 7.9, 39.02], [0.07, 6.18, 38.6], [2.11, 4.55, 38.59], [3.95, 3.29, 37.54], [2.56, 7.04, 37.36], [3.56, 5.25, 37.13], [1.29, 7.67, 36.59], [0.42, 6.47, 35.88], [0.88, 3.19, 35.46], [2.98, 4.83, 35.07], [1.89, 3.81, 34.35], [4.2, 6.17, 34.05], [0.97, 4.72, 33.35], [3.6, 8.04, 33.83], [1.17, 2.86, 52.62], [2.69, 0.54, 52.85], [4.09, 20.73, 52.16], [1.87, 1.59, 51.92], [0.75, 0.62, 51.14], [2.91, 2.18, 50.79], [3.33, 20.38, 50.34], [2.38, 19.22, 49.69], [0.14, 0.28, 49.16], [1.16, 19.88, 48.85], [4.38, 2.23, 48.68], [1.61, 0.99, 47.68], [3.63, 20.69, 47.69], [1.23, 2.96, 47.28], [2.47, 21.34, 46.77], [1.48, 20.25, 46.05], [3.3, 0.84, 45.69], [0.49, 2.8, 45.33], [4.13, 1.72, 44.61], [0.74, 20.09, 44.1], [2.97, 2.37, 43.69], [0.36, 0.69, 43.7], [2.19, 20.85, 42.6], [4.22, 19.18, 42.61], [1.81, 1.45, 42.2], [3.05, 19.83, 41.69], [3.22, 2.71, 40.96], [3.88, 20.71, 40.61], [1.07, 1.29, 40.25], [0.08, 0.21, 39.53], [2.48, 2.55, 39.02], [3.55, 0.86, 38.61], [0.94, 20.57, 38.59], [2.87, 19.34, 37.63], [1.36, 1.63, 37.44], [2.43, 21.27, 37.15], [0.14, 2.28, 36.59], [3.78, 1.19, 35.9], [4.47, 19.27, 35.5], [2.11, 20.61, 35.15], [0.82, 19.92, 34.39], [3.11, 0.7, 34.0], [0.22, 21.21, 33.66], [2.52, 2.62, 33.43], [0.01, 18.89, 52.62], [1.53, 16.57, 52.85], [2.94, 15.38, 52.16], [0.72, 17.62, 51.92], [4.23, 16.65, 51.14], [1.75, 18.21, 50.79], [2.17, 15.04, 50.34], [1.23, 13.87, 49.69], [3.62, 16.31, 49.16], [0.0, 14.53, 48.85], [3.23, 18.26, 48.68], [0.45, 17.02, 47.68], [2.48, 15.34, 47.69], [0.07, 18.99, 47.28], [1.31, 15.99, 46.77], [0.32, 14.91, 46.05], [2.14, 16.87, 45.69], [3.96, 18.83, 45.33], [2.98, 17.75, 44.61], [4.22, 14.75, 44.1], [1.81, 18.4, 43.69], [3.83, 16.72, 43.7], [1.04, 15.51, 42.6], [3.06, 13.83, 42.61], [0.65, 17.48, 42.2], [1.89, 14.48, 41.69], [2.06, 18.74, 40.96], [2.73, 15.36, 40.61], [4.55, 17.32, 40.25], [3.56, 16.24, 39.53], [1.33, 18.58, 39.02], [2.4, 16.89, 38.61], [4.41, 15.22, 38.6], [1.62, 13.95, 37.63], [0.24, 17.68, 37.49], [1.26, 15.92, 37.22], [3.7, 18.39, 36.62], [2.69, 17.31, 35.92], [3.06, 14.12, 35.57], [0.54, 15.83, 35.28], [4.15, 14.75, 34.53], [1.91, 16.85, 34.2], [3.32, 15.7, 33.5], [1.14, 18.6, 33.38]], "relaxed_positions_A": [[3.52, 2.34, 7.63], [3.8, 0.66, 9.75], [1.19, 3.38, 9.22], [3.51, 5.1, 10.56], [1.3, 1.52, 11.52], [4.59, 3.66, 12.88], [3.66, 21.32, 12.88], [1.32, 5.68, 14.31], [3.31, 2.12, 14.98], [0.0, 0.0, 16.43], [0.94, 3.56, 16.43], [3.31, 5.0, 17.87], [1.32, 1.44, 18.55], [0.0, 3.56, 19.99], [3.7, 0.0, 19.99], [1.32, 5.68, 21.43], [3.31, 2.12, 22.11], [0.0, 0.0, 23.55], [0.94, 3.56, 23.55], [3.31, 5.0, 24.99], [1.32, 1.44, 25.67], [4.41, 3.35, 26.97], [3.61, 0.06, 27.2], [1.36, 5.34, 28.26], [3.58, 2.32, 29.48], [1.2, 0.72, 29.86], [1.1, 4.06, 31.17], [3.38, 5.98, 31.35], [3.52, 9.46, 7.63], [3.8, 7.78, 9.75], [1.19, 10.5, 9.22], [3.51, 12.23, 10.56], [1.3, 8.65, 11.52], [4.59, 10.79, 12.88], [3.66, 7.07, 12.88], [1.32, 12.81, 14.31], [3.31, 9.24, 14.98], [0.0, 7.12, 16.43], [0.94, 10.69, 16.43], [3.31, 12.13, 17.87], [1.32, 8.57, 18.55], [0.0, 10.69, 19.99], [3.7, 7.12, 19.99], [1.32, 12.81, 21.43], [3.31, 9.24, 22.11], [0.0, 7.12, 23.55], [0.94, 10.69, 23.55], [3.31, 12.13, 24.99], [1.32, 8.57, 25.67], [0.07, 10.74, 26.99], [3.7, 7.04, 27.14], [1.44, 12.67, 28.56], [3.74, 9.24, 29.29], [1.35, 7.61, 29.83], [1.49, 10.54, 31.03], [3.73, 12.28, 31.83], [3.52, 16.58, 7.63], [3.8, 14.91, 9.75], [1.19, 17.62, 9.22], [3.51, 19.35, 10.56], [1.3, 15.77, 11.52], [4.59, 17.91, 12.88], [3.66, 14.2, 12.88], [1.32, 19.93, 14.31], [3.31, 16.37, 14.98], [0.0, 14.25, 16.43], [0.94, 17.81, 16.43], [3.31, 19.25, 17.87], [1.32, 15.69, 18.55], [0.0, 17.81, 19.99], [3.7, 14.25, 19.99], [1.32, 19.93, 21.43], [3.31, 16.37, 22.11], [0.0, 14.25, 23.55], [0.94, 17.81, 23.55], [3.31, 19.25, 24.99], [1.32, 15.69, 25.67], [4.33, 17.52, 27.12], [3.69, 14.25, 27.18], [1.22, 19.75, 28.25], [3.29, 16.64, 29.68], [4.61, 14.35, 30.23], [0.65, 18.65, 31.03], [2.97, 20.48, 31.53], [3.49, 13.54, 52.64], [0.38, 11.21, 52.87], [1.78, 10.03, 52.17], [4.19, 12.26, 51.94], [3.07, 11.29, 51.16], [0.6, 12.85, 50.8], [1.01, 9.68, 50.36], [0.07, 8.52, 49.7], [2.46, 10.95, 49.17], [3.48, 9.18, 48.87], [2.07, 12.91, 48.7], [3.93, 11.66, 47.7], [1.32, 9.99, 47.7], [3.55, 13.64, 47.3], [0.16, 10.64, 46.78], [3.8, 9.56, 46.06], [0.99, 11.52, 45.71], [2.81, 13.48, 45.35], [1.82, 12.4, 44.63], [3.06, 9.4, 44.12], [0.66, 13.04, 43.71], [2.68, 11.37, 43.71], [4.51, 10.15, 42.62], [1.9, 8.48, 42.62], [4.13, 12.13, 42.21], [0.74, 9.13, 41.7], [0.91, 13.39, 40.98], [1.57, 10.01, 40.63], [3.39, 11.97, 40.27], [2.4, 10.88, 39.54], [0.17, 13.23, 39.03], [1.22, 11.51, 38.64], [3.27, 9.88, 38.62], [0.44, 8.58, 37.64], [3.72, 12.35, 37.45], [0.11, 10.56, 37.13], [2.47, 13.0, 36.65], [1.55, 11.83, 35.99], [1.8, 8.84, 35.59], [3.92, 10.42, 35.11], [2.85, 9.34, 34.42], [0.67, 11.66, 34.16], [1.87, 10.12, 33.32], [0.52, 13.62, 34.09], [2.33, 8.19, 52.64], [3.85, 5.87, 52.87], [0.62, 4.68, 52.17], [3.04, 6.92, 51.94], [1.91, 5.95, 51.16], [4.07, 7.51, 50.8], [4.49, 4.34, 50.36], [3.55, 3.18, 49.7], [1.3, 5.61, 49.17], [2.32, 3.84, 48.87], [0.91, 7.56, 48.7], [2.77, 6.32, 47.7], [0.16, 4.65, 47.7], [2.39, 8.3, 47.3], [3.63, 5.3, 46.78], [2.64, 4.21, 46.06], [4.46, 6.18, 45.71], [1.65, 8.14, 45.35], [0.66, 7.05, 44.63], [1.91, 4.05, 44.12], [4.13, 7.7, 43.71], [1.52, 6.03, 43.71], [3.36, 4.81, 42.62], [0.74, 3.14, 42.62], [2.97, 6.78, 42.21], [4.21, 3.79, 41.7], [4.38, 8.05, 40.98], [0.41, 4.67, 40.63], [2.23, 6.63, 40.27], [1.24, 5.54, 39.54], [3.65, 7.89, 39.03], [0.07, 6.17, 38.63], [2.12, 4.54, 38.62], [3.95, 3.28, 37.59], [2.56, 7.03, 37.4], [3.58, 5.24, 37.13], [1.29, 7.66, 36.61], [0.42, 6.46, 35.92], [0.86, 3.24, 35.53], [2.95, 4.85, 35.1], [1.88, 3.8, 34.39], [4.2, 6.15, 34.04], [0.94, 4.67, 33.36], [3.63, 8.04, 33.9], [1.17, 2.85, 52.64], [2.69, 0.53, 52.87], [4.1, 20.71, 52.17], [1.88, 1.58, 51.94], [0.76, 0.61, 51.16], [2.91, 2.16, 50.8], [3.33, 20.37, 50.36], [2.39, 19.21, 49.7], [0.15, 0.26, 49.17], [1.17, 19.87, 48.87], [4.39, 2.22, 48.7], [1.61, 0.98, 47.7], [3.64, 20.68, 47.7], [1.23, 2.95, 47.3], [2.47, 21.33, 46.78], [1.48, 20.24, 46.06], [3.31, 0.83, 45.71], [0.49, 2.79, 45.35], [4.14, 1.71, 44.63], [0.75, 20.08, 44.12], [2.97, 2.36, 43.71], [0.36, 0.68, 43.71], [2.2, 20.84, 42.62], [4.22, 19.17, 42.62], [1.81, 1.44, 42.21], [3.06, 19.82, 41.7], [3.23, 2.7, 40.98], [3.89, 20.7, 40.63], [1.07, 1.28, 40.27], [0.09, 0.2, 39.54], [2.49, 2.54, 39.03], [3.55, 0.85, 38.64], [0.95, 20.55, 38.63], [2.88, 19.33, 37.68], [1.36, 1.62, 37.48], [2.45, 21.26, 37.16], [0.14, 2.27, 36.62], [3.79, 1.16, 35.96], [4.48, 19.3, 35.57], [2.13, 20.58, 35.2], [0.83, 19.92, 34.42], [3.11, 0.67, 34.02], [0.26, 21.25, 33.72], [2.55, 2.58, 33.57], [0.01, 18.88, 52.64], [1.53, 16.56, 52.87], [2.94, 15.37, 52.17], [0.72, 17.61, 51.94], [4.23, 16.64, 51.16], [1.76, 18.19, 50.8], [2.17, 15.03, 50.36], [1.23, 13.86, 49.7], [3.62, 16.29, 49.17], [0.01, 14.52, 48.87], [3.23, 18.25, 48.7], [0.46, 17.01, 47.7], [2.48, 15.33, 47.7], [0.07, 18.98, 47.3], [1.32, 15.98, 46.78], [0.33, 14.9, 46.06], [2.15, 16.86, 45.71], [3.97, 18.82, 45.35], [2.98, 17.74, 44.63], [4.22, 14.74, 44.12], [1.82, 18.39, 43.71], [3.84, 16.71, 43.71], [1.04, 15.5, 42.62], [3.06, 13.82, 42.62], [0.65, 17.47, 42.21], [1.9, 14.47, 41.7], [2.07, 18.73, 40.98], [2.73, 15.35, 40.63], [4.55, 17.31, 40.27], [3.56, 16.23, 39.54], [1.33, 18.57, 39.03], [2.4, 16.88, 38.64], [4.42, 15.21, 38.62], [1.63, 13.94, 37.68], [0.23, 17.66, 37.52], [1.28, 15.91, 37.23], [3.71, 18.38, 36.65], [2.69, 17.31, 35.95], [3.07, 14.14, 35.64], [0.55, 15.84, 35.32], [4.16, 14.76, 34.57], [1.91, 16.86, 34.21], [3.33, 15.7, 33.54], [1.1, 18.6, 33.43]], "largest_force_eV_per_A": 0.073}, "notes_on_the_results": {"warnings": ["The joined cell has rearranged, moving an atom of Ag in AgYTe₂ by 1.7 Å, and another search could end elsewhere."]}, "run_times": ["structure search with the learned potential PET-MAD and D3 (260 atoms): 745 s on 16 vCPUs (AMD EPYC).", "r²SCAN+rVV10 potentials and edges of a bulk crystal in our DFT code, 2 runs (8 to 11 atoms): 5 to 6 s each on 16 vCPUs (AMD EPYC).", "HSE06 band edges of a bulk crystal in our DFT code, 2 runs (8 to 11 atoms): 7 to 19 s each on 16 vCPUs (AMD EPYC).", "r²SCAN+rVV10 relaxation of a slab in our DFT code (260 atoms): 2,076 s on 60 vCPUs (Intel Xeon).", "r²SCAN+rVV10 single point of a slab in our DFT code (260 atoms): 1,074 s on 60 vCPUs (Intel Xeon).", "r²SCAN+rVV10 relaxation of a slab in our DFT code, 2 runs (84 to 176 atoms): 109 to 357 s each on 16 vCPUs (AMD EPYC, Intel Xeon).", "r²SCAN+rVV10 single point of a slab in our DFT code, 2 runs (84 to 176 atoms): 95 to 279 s each on 16 vCPUs (AMD EPYC, Intel Xeon)."]}